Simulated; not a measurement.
{"formula": "CaBi7Ti6O24", "space_group": "P1", "property": "Bader charges", "method": {"name": "r²SCAN, with Bader's analysis of the density", "program": "our DFT code", "known_error": "In our tests on over 100 crystals, our DFT code's and VASP's mean charges of an element differed by 0.01 e in the median, and by about 0.3 e at most, in perchlorates, where our DFT code's match a calculation with all the electrons."}, "notes": ["Sites are numbered by element in the order of the structure's list, and are given only where an element's atoms differ by 0.05 e or more.", "A Bader charge is not an oxidation state: in a salt it's usually smaller, and in an alloy it also counts how the atoms share the space.", "Our own script averages the atoms' charges, and gives any maximum of the density on a bond between two like atoms of a non-metal or metalloid to those atoms.", "The values leave out spin–orbit coupling.", "The remaining notes are on the crystal's structure and ground state.", "r²SCAN can choose the wrong magnetic order, or give one to a crystal that really has none."], "caution": "The crystal's structure or ground state is in some doubt; see the notes after the results.", "values": {"mean_charges_e": {"Ca": 1.61, "Bi": 2.02, "Ti": 2.31, "O": -1.23}, "charges_of_unlike_sites_e": {"Bi1": 2.0, "Bi2": 1.97, "Bi3": 1.97, "Bi4": 2.18, "Bi5": 2.0, "Bi6": 2.01, "Bi7": 2.0, "O1": -1.15, "O2": -1.22, "O3": -1.22, "O4": -1.24, "O5": -1.28, "O6": -1.23, "O7": -1.23, "O8": -1.27, "O9": -1.23, "O10": -1.23, "O11": -1.26, "O12": -1.15, "O13": -1.2, "O14": -1.27, "O15": -1.26, "O16": -1.22, "O17": -1.22, "O18": -1.23, "O19": -1.23, "O20": -1.25, "O21": -1.26, "O22": -1.25, "O23": -1.28, "O24": -1.2}, "mean_basin_volumes_Å3": {"Ca": 11.1, "Bi": 17.6, "Ti": 7.1, "O": 12.8}}, "structure": {"cell": {"a": 5.364, "b": 5.423, "c": 16.91, "alpha": 99.22, "beta": 90.02, "gamma": 89.84}, "sites": [["Ca", "1a", -0.0047, -0.0007, -0.0008], ["Bi", "1a", 0.0006, 0.1613, 0.2616], ["Bi", "1a", 0.0298, 0.3049, 0.5589], ["Bi", "1a", 0.4972, 0.8056, 0.5588], ["Bi", "1a", 0.5259, 0.5089, 0.9928], ["Bi", "1a", 0.5232, 0.6638, 0.2613], ["Bi", "1a", 0.5367, 0.3996, 0.7137], ["Bi", "1a", 0.9917, 0.8965, 0.7126], ["Ti", "1a", 0.0186, 0.6785, 0.3873], ["Ti", "1a", 0.021, 0.3992, 0.8744], ["Ti", "1a", 0.0219, 0.535, 0.1185], ["Ti", "1a", 0.4959, 0.9074, 0.875], ["Ti", "1a", 0.4968, 0.0351, 0.1177], ["Ti", "1a", 0.5078, 0.1796, 0.3876], ["O", "1a", 0.0536, 0.7311, 0.4901], ["O", "1a", 0.1128, 0.4319, 0.0045], ["O", "1a", 0.2028, 0.0837, 0.8726], ["O", "1a", 0.2042, 0.2142, 0.1338], ["O", "1a", 0.2531, 0.9118, 0.3503], ["O", "1a", 0.2549, 0.0791, 0.6317], ["O", "1a", 0.2707, 0.5799, 0.6317], ["O", "1a", 0.2752, 0.4123, 0.3501], ["O", "1a", 0.3049, 0.7234, 0.1384], ["O", "1a", 0.3165, 0.5821, 0.8736], ["O", "1a", 0.4244, 0.9135, 0.0042], ["O", "1a", 0.4712, 0.2297, 0.4905], ["O", "1a", 0.5832, 0.8394, 0.7706], ["O", "1a", 0.5849, 0.0545, 0.2311], ["O", "1a", 0.7381, 0.8813, 0.3658], ["O", "1a", 0.7152, 0.1869, 0.9111], ["O", "1a", 0.7121, 0.2815, 0.0914], ["O", "1a", 0.7558, 0.0777, 0.6319], ["O", "1a", 0.77, 0.5782, 0.6321], ["O", "1a", 0.7941, 0.675, 0.9124], ["O", "1a", 0.7897, 0.3803, 0.3672], ["O", "1a", 0.7963, 0.7727, 0.0937], ["O", "1a", 0.9401, 0.5485, 0.2323], ["O", "1a", 0.9425, 0.343, 0.7694]], "relaxed_in": "r²SCAN", "starting_structure": "a guess, made by putting other elements into another crystal's structure, and relaxing or resizing it with learned potentials"}, "ground_state": {"method": "r²SCAN", "program": "our DFT code", "energy_above_hull_meV_per_atom": 15, "magnetic_order": "ferromagnetic", "kind_of_order_is_decided_in_this_method": false}, "notes_on_the_results": {"notes": ["The remaining notes are on the crystal's structure and ground state.", "The magnetic order is undecided, since the lowest states are too close to rank with confidence.", "The gap depends on the order: in r²SCAN and on the same k-points, another state, with opposed spins and no net moment, has a gap that is 0.18 eV wider.", "The ground state's band edges weren't searched for again with spin–orbit coupling, so its gap with that may be too wide.", "In r²SCAN, a gap as narrow as this crystal's is often half the real one, or less."]}, "run_times": {"this_property": ["Our DFT code, r²SCAN single point with Bader charges (38 atoms, 96 k-points, spin-polarised): 3.4 min on 16 vCPUs (AMD EPYC)."]}}